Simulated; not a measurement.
{"material": "Fd-3m Ge(111) on P6₃/mmc InSe(0001)", "family": "junctions of semiconductors and insulators", "design": {"substrate": "InSe", "film": "Ge", "fit": 1}, "method": "One abrupt interface between two stoichiometric slabs in vacuum, at 0 K, with the film strained to the substrate. Indices are on the axes of each space group's standard setting. Each crystal was relaxed beforehand in r²SCAN+rVV10 in VASP. The learned potential PET-MAD ranked its faces and endings, and with D3 chose the arrangement, and but for magnetic metals and some other magnets set the film's thinning and inner displacements and each slab's far face, which DFT holds as they are. r²SCAN+rVV10 in our DFT code (PAW, 480 eV, dipole correction) relaxed up to 6 Å on each side of the interface, and the same atoms of each slab alone, for up to three pairs of endings. The values are those of the pair with the highest work of separation less the cost of its two cuts, which is the potential's less what the bare slabs gain in DFT. A bare slab of diamond, Si, Ge or SiC is then run again, as a single point, from parallel spins on its atoms that lack a fourth neighbour. If that lowers it by over 0.02 J/m², the joined cell is run from the same start. A cell that spin lowers by over 0.005 J/m², and leaves with a force of over 0.3 eV/Å, is relaxed again with it, and each cell's lowest state counts. That is done for the first pair of endings, and for any other that trails it by less than the first's bare slabs gain plus 0.15 J/m², and their ranking then counts each joined cell's gain too. Band edges are those of the unstrained bulk crystals in HSE06, plus any spin–orbit shift, lined up by the atoms' potentials in each slab's middle, and followed to the interface along any field there. The spin–orbit shifts of InSe and Ge are from r²SCAN in VASP.", "check_against_measurements": {"summary": "The valence offsets were compared with published measurements on 103 pairs, whatever face was measured, and the conduction offsets on 40, many of them derived from measured gaps. They were 0.91 and 0.93 eV off (root mean square). Half of the valence offsets were within 0.38 eV, but 19 missed by over 1 eV, and the worst by 3.9 eV. Sorted afterwards, those with a face that is said to be made neutral by a partly filled plane, or with a warning of a field, did no better than predicting no change, and those with a gap of over 6 eV were about 1.2 eV off. The work and the dipole are unchecked. About a fifth of the library was added after this comparison: most of its magnets, ordered alloys and semimetals, every crystal of over 24 atoms, and those with Pr, Nd or a noble gas.", "properties": {"valence offset": {"bar": "missed, with a mean error in a change of 0.92 eV, against a bar of 0.35 and 1.76 for predicting no change", "least_change_taken_as_resolved": "0.95 eV"}, "conduction offset": {"bar": "missed, with a mean error in a change of 0.70 eV, against a bar of 0.35 and 1.42 for predicting no change", "least_change_taken_as_resolved": "0.95 eV"}}}, "known_limit": "Our DFT code often warns that a k-mesh, which is shifted off Γ, lacks the crystal's symmetry. For 107 bulk crystals with that warning, the HSE06 gaps were within 0.1 eV of VASP's. Its effect on the slabs is untested.", "warnings": ["Nothing tests how far the two crystals would react in time, or whether this interface could be grown. Other faces, endings or oxygen contents can give very different values."], "caution": "Some of these results are doubtful; see the notes after them.", "substrate": {"formula": "InSe", "space_group": "P6_3/mmc", "lattice_lengths_A": [4.026, 4.026, 16.911], "face": "(0001)", "cells_in_the_ending": 1, "outer_planes_before_relaxing": "Se, In at 1.3 Å", "on_the_relaxed_bare_face": "each element's outermost atom lies at a depth of 0.0 Å for Se and 1.3 Å for In", "hse06_gap_eV": 1.12, "r2scan_rvv10_gap_without_spin_orbit_coupling_eV": 0.81, "spin_orbit_coupling_included": true, "bare_ionisation_energy_eV": 5.7, "bare_electron_affinity_eV": 4.57}, "film": {"formula": "Ge", "space_group": "Fd-3m", "lattice_lengths_A": [5.658, 5.658, 5.658], "face": "(111)", "cells_in_the_ending": 1, "outer_planes_before_relaxing": "Ge, Ge at 0.8 Å", "note": "The lattice lengths are the unstrained crystal's, and the bare levels the strained film's.", "hse06_gap_eV": 0.67, "r2scan_rvv10_gap_without_spin_orbit_coupling_eV": 0.44, "spin_orbit_coupling_included": true, "bare_ionisation_energy_eV": 4.61, "bare_electron_affinity_eV": 3.94}, "fit": "1 cell of Ge(111) on 1 of InSe(0001), with [01-1] along [11-20], in 14.0 Å² and 27 atoms; the film is strained by +0.6% and +0.6% in the plane and −0.2% along its normal", "values": {"valence_offset_eV": null, "conduction_offset_eV": null, "work_of_separation_J_per_m2": null, "shortest_distance_across_A": null, "interface_dipole_eV": null, "alignment": null}, "standard_errors": {}, "definitions": {"valence_offset_eV": "The film's valence edge less the substrate's.", "conduction_offset_eV": "The film's conduction edge less the substrate's.", "work_of_separation_J_per_m2": "The energy to part the interface into two relaxed slabs, with the film still strained.", "shortest_distance_across_A": "The shortest distance between an atom of the substrate and one of the film.", "interface_dipole_eV": "How far joining raises the film's levels against the substrate's, from where a common vacuum level puts them."}, "search": ["InSe ends, before relaxing and in one cell of its face, in Se, In at 1.3 Å", "Ge ends, before relaxing and in one cell of its face, in Ge, Ge at 0.8 Å", "the far face of Ge, away from the interface, is capped with hydrogen, which the count of atoms includes"], "other_endings": [], "bonding": null, "structure": {"cell_A": [[4.026, 0.0, 0.0], [-2.013, 3.486, 0.0], [0.0, 0.0, 60.48]], "symbols": "Se In In Se Se In In Se Se In In Se Ge Ge Ge Ge Ge Ge Ge Ge Ge Ge Ge Ge Ge Ge H", "substrate_atoms": 12, "positions_from_the_learned_potential_A": [[0.01, 2.33, 6.87], [2.02, 1.17, 8.14], [2.01, 1.16, 10.93], [0.0, 2.32, 12.2], [2.01, 1.16, 15.33], [0.0, 2.32, 16.6], [0.0, 2.32, 19.39], [2.01, 1.16, 20.66], [0.0, 2.32, 23.78], [2.01, 1.16, 25.05], [2.01, 1.16, 27.86], [0.0, 2.32, 29.14], [1.95, 1.13, 52.07], [1.95, 3.45, 51.3], [1.95, 3.45, 48.86], [-0.06, 2.29, 48.05], [-0.07, 2.28, 45.6], [1.95, 1.12, 44.79], [1.95, 1.12, 42.34], [1.95, 3.45, 41.53], [1.95, 3.45, 39.08], [-0.07, 2.28, 38.27], [-0.06, 2.28, 35.82], [1.96, 1.12, 34.99], [1.96, 1.12, 32.53], [1.96, 3.45, 31.68], [1.95, 1.13, 53.61]], "relaxed_positions_A": [[0.01, 2.33, 6.87], [2.02, 1.17, 8.14], [2.01, 1.16, 10.93], [0.0, 2.32, 12.2], [2.01, 1.16, 15.33], [0.0, 2.32, 16.6], [0.0, 2.32, 19.39], [2.01, 1.16, 20.66], [0.0, 2.32, 23.78], [2.01, 1.16, 25.05], [2.03, 1.15, 27.85], [0.02, 2.31, 29.15], [1.94, 1.15, 52.01], [1.94, 3.47, 51.24], [1.94, 3.47, 48.79], [-0.07, 2.31, 47.98], [-0.07, 2.3, 45.53], [1.94, 1.14, 44.72], [1.94, 1.14, 42.27], [1.94, 3.46, 41.46], [1.94, 3.46, 39.01], [-0.07, 2.3, 38.2], [-0.08, 2.3, 35.74], [1.94, 1.14, 34.94], [1.96, 1.13, 32.47], [1.96, 3.45, 31.69], [1.94, 1.15, 53.55]], "largest_force_eV_per_A": 0.012}, "spins_of_the_dangling_bonds": ["from a start with parallel spins, and in our DFT code's spheres, the one atom with a dangling bond on Ge's joining face keeps 0.21 µB when it's bare, and next to none in the joined cell", "spin on the dangling bonds of its joining face lowers Ge's bare slab by 0.11 J/m²", "starting the dangling bonds with spin lowers the joined cell by next to nothing"], "notes_on_the_results": {"warnings": ["Alone, the slab of Ge has states deep in its gap, as a face that isn't fully reconstructed does. Its bare levels, the dipole and the work may therefore be far from a real surface's, and so may the line-up where the crystals hardly bond.", "The dangling bonds' spins were started only in the collinear ways that the method names, on structures that were found without them. r²SCAN often favours magnetism too much, and the real face may have none."], "why_null": "Values of valence_offset_eV, conduction_offset_eV, work_of_separation_J_per_m2, shortest_distance_across_A, interface_dipole_eV, alignment and bonding that aren't known to be sound are left out."}, "run_times": ["structure search with the learned potential PET-MAD and D3 (27 atoms): 123 s on 16 vCPUs (Intel Xeon).", "r²SCAN+rVV10 potentials and edges of a bulk crystal in our DFT code, 2 runs (2 to 8 atoms): 3 to 8 s each on 16 vCPUs (AMD EPYC, Intel Xeon).", "HSE06 band edges of a bulk crystal in our DFT code, 2 runs (2 to 8 atoms): 4 to 14 s each on 16 vCPUs (AMD EPYC, Intel Xeon).", "r²SCAN+rVV10 relaxation of a slab in our DFT code, 3 runs (12 to 27 atoms): 20 to 342 s each on 16 vCPUs (AMD EPYC, Intel Xeon).", "r²SCAN+rVV10 single point of a slab in our DFT code, 3 runs (12 to 27 atoms): 9 to 41 s each on 16 vCPUs (AMD EPYC).", "r²SCAN+rVV10 single point of a slab, from further starts of its spins, in our DFT code, 2 runs (15 to 27 atoms): 53 to 82 s each on 16 vCPUs (Intel Xeon).", "HSE06 band edges of InSe, at listed points and over the zone, in our DFT code (8 atoms): 12 s on 16 vCPUs (Intel Xeon).", "HSE06 band edges of Ge, at listed points and over the zone, in our DFT code (2 atoms): 8 s on 16 vCPUs (AMD EPYC)."]}